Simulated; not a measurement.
{"film": "amorphous In–Ga oxide (In:Ga = 3:1)", "defect": "one added Cl", "series": "Added Cl atoms in amorphous In–Ga oxide (In:Ga = 3:1), from site to site", "method": "Plane-wave PAW DFT in our DFT code, at the one k-point (¼, ¼, ¼) and at the film's own fixed lattice. r²SCAN found the structures, with the middle of a smooth cutoff at 330 eV in the searches and then at 540 eV. HSE06, DD-PBE0 and HISS are single points at those structures, at 510 eV. DD-PBE0 has 1/ε∞ = 0.255 of exact exchange, by the film's calculated ε∞, and HISS is a double range-separated hybrid. An even number of electrons was relaxed without spin, and then tested for a lower magnetic state in r²SCAN, but not in the hybrids. \"HSE06, relaxed\" is no single point, but has each structure converged again in HSE06. At each charge DFT relaxed starting structures about the site. Where a first round of those gave a form of the wanted sort, with an even number of electrons, a learned potential proposed more. The lowest form of that sort was taken, which needn't be the lowest in the cell. Where hops were searched, it then settled, step by step, into any lower minimum that it reaches with its charge kept, either over less than 0.2 eV or, if that minimum is no hop away, by a way no higher than its lowest hop. The film wasn't annealed about it. Only the ion Cl⁻ was searched, between the film's atoms or in the place of an O that it pushes out. The first starts lay within about 3.5 Å of the chosen O, and were followed wherever they relaxed to. A hop moves the defect by over 1.5 Å, or changes which anions are bonded to each other. It keeps its charge all the way, and in r²SCAN has a barrier back of at least 0.15 eV. Ways on which the charge leaves for a band weren't aimed at, and don't count. A move of under 2.5 Å counts only if the ion both loses a metal and gains one. Changing places with an O was hardly searched. A hop may only cross the void that it's in, and leaving that can take several times as much, so the lowest doesn't show how mobile it is. A hop's barrier is r²SCAN's highest saddle over the start, with no zero-point energy or correction for images. Where it has several, those within 0.1 eV of that one were tested too, and some lower ones, as where its prefactor is large. Its rate adds the waiting time over any of them that lengthens the wait by a quarter or more in some method. An untested one may still be the slowest. A rate is along that one way, and counts no time in any minimum but the start. A hop's end may fall further. A single hop may be undone, so these aren't the activation energies of diffusion. Climbing-image nudged elastic bands (NEBs) ran towards the likeliest neighbouring minima. A saddle was sought at each hump, and any that converged was relaxed down both sides, until saddles, or NEBs with no hump, joined the two ends, or a few rounds had run. The lowest hops found are given, with each sort of end in turn. Rates are from harmonic transition-state theory with quantum modes and no thermal expansion, times Skodje and Truhlar's tunnelling factor for a parabolic barrier. A prefactor is one saddle's rate divided by exp(−barrier/kT), so it includes the zero-point energy, which the barrier leaves out. Every method's rate has r²SCAN's prefactor, in which any other mode within 15 cm⁻¹ of zero counts as 15. The modes are the whole cell's, at the lower cutoff. Structures and charges are r²SCAN's. A way that was still unjoined after a few rounds of NEBs was dropped, unless those put it under every joined hop, in which case more were run. In, Ga and Zn count as bonded to O, F or N within 2.65, 2.35 and 2.5 Å, and to Cl within 0.35 more. Two anions are bonded within 2.1 Å, or 2.3 with Cl. A metal's count of O leaves out an added O₂. Its bond to O is broken or made if it passes that length by 0.15 Å on both sides.", "film's_making": "The film is modelled by 8 cubic, periodic and stoichiometric cells of 180 atoms, with no surface and no hydrogen of their own. A learned potential cooled each from a melt, at 10 K/ps from 1,900 to 700 K, at no pressure. r²SCAN relaxed the cells to zero pressure, though a cube keeps a shear stress of about 1 GPa, and aged them: it put a vacancy (neutral, and +2) or a proton at each O, or a hydride beside each metal atom, relaxed, undid that and relaxed again, and kept any form that was over 0.04 eV lower with no O–O or metal–metal bond. A wider search can still find lower ones. A sputtered or ALD film isn't made so, and its structure may differ.", "known_errors": "At 14 sites of seven such defects in two compositions, r²SCAN's search was repeated with about twice the starts and paths. Two, of F and Cl in an O's place, found lower starts and hadn't ended. Of the others' 14 lowest barriers, eight stayed within 0.05 eV, and six fell, by 3 to 23%, so a lower hop is often missed. Converged again in cells four times as large, in r²SCAN at the lower cutoff, 13 barriers moved by 0.06 eV (root mean square; 4% of their mean), and one of them by about 20%. Another, which moves 26 atoms, didn't converge there. At the same structures, 94 r²SCAN barriers, none of them O₂'s, differed in VASP by 0.05 eV (root mean square; 4% of their mean), and the oxide ion's by 9%. Against the RPA at the same structures, 131 barriers of F, Cl, N₂ and the oxide ion differed by 8% in r²SCAN, 4% in HSE06, 5% in DD-PBE0 and 14% in HISS (root mean squares, over their mean of 1.3 eV). These defects' prefactors weren't tested, and nor was the harmonic approximation.", "lab_check": "We know of no measured barrier or rate that is surely this defect's, so these values are unchecked.", "cell": {"atoms": "In54 Ga18 O108", "side_Å": 13.26, "film's_density_g/cm³": 6.51}, "site": "cell 7, site 149, an O that was chosen at random, apart from its cell's others", "charges": [{"charge": "−1", "start": {"it_is": "a chloride ion", "its_anions": [{"atom": "Cl", "its_metals_(and_how_many_O_each_has)": "In at 2.63 Å (4 O), In at 2.63 Å (4 O), In at 2.75 Å (6 O), In at 2.85 Å (4 O)", "Bader_charge_e": -0.67}]}, "search": "63 relaxations at neighbouring places, 40 NEBs and 48 saddles, some of which may be the same", "hops": [{"hop": "Cl moves to another place", "its_move_Å": 3.35, "its_metals": {"kept": "none", "lost": "In4", "gained": "In2Ga"}, "saddles_on_the_way": 5, "film's_change": {"furthest_move": "Cl by 3.35 Å", "move_over_0.5_Å": "1 Cl, 4 In and 9 O", "bonds_broken": "8 In–O and 1 Ga–O", "bonds_made": "5 In–O and 1 Ga–O"}, "saddle": {"its_unstable_mode_moves_most": "Cl", "its_anions": [{"atom": "Cl", "its_metals_(and_how_many_O_each_has)": "In at 2.66 Å (4 O), In at 2.74 Å (5 O)", "Bader_charge_e": -0.71}], "atoms_within_3.5_Å_of_the_moving_Cl_xyz": "Cl 0.00 0.00 0.00; In 2.29 -0.53 1.25; In -1.41 2.12 -1.02; O 1.14 -2.23 1.13; O 0.55 1.96 -1.89; Ga -0.58 -2.67 0.62; O -1.54 -2.19 -0.87; O -0.30 2.92 0.65; O 2.12 1.54 1.49; In 0.21 1.78 2.45; O -2.65 0.44 -1.55; In 1.68 2.66 -0.36; O -0.28 -0.13 3.19; O -2.94 0.08 1.41; In 1.02 0.52 -3.30", "imaginary_wavenumber_cm⁻¹": 64}, "end": {"it_is": "a chloride ion", "its_anions": [{"atom": "Cl", "its_metals_(and_how_many_O_each_has)": "In at 2.58 Å (5 O), In at 2.66 Å (5 O), Ga at 2.70 Å (5 O)", "Bader_charge_e": -0.68}]}, "end_over_the_start_eV": {"r²SCAN": 1.09, "HSE06": 0.88, "DD-PBE0": 0.88, "HISS": 0.75, "HSE06, relaxed": 0.87}, "barrier_eV": {"r²SCAN": 1.27, "HSE06": 1.12, "DD-PBE0": 1.11, "HISS": 1.01, "HSE06, relaxed": 1.11}, "barrier's_range_across_methods": {"eV": 0.25, "percent_of_their_mean": 23}, "zero-point_change_eV": 0.06, "rates": {"100 °C": {"prefactor_THz": 0.89, "log10_of_the_rate_per_second": {"r²SCAN": -5.2, "HSE06": -3.1, "DD-PBE0": -3.0, "HISS": -1.7, "HSE06, relaxed": -3.0}, "range_in_decades": 3.4}, "250 °C": {"prefactor_THz": 1.2, "log10_of_the_rate_per_second": {"r²SCAN": -0.1, "HSE06": 1.4, "DD-PBE0": 1.4, "HISS": 2.3, "HSE06, relaxed": 1.4}, "range_in_decades": 2.4}, "400 °C": {"prefactor_THz": 1.4, "log10_of_the_rate_per_second": {"r²SCAN": 2.7, "HSE06": 3.8, "DD-PBE0": 3.8, "HISS": 4.6, "HSE06, relaxed": 3.9}, "range_in_decades": 1.9}}, "notes": ["Much of the cell rearranges on the way, so its barrier and prefactor may depend strongly on the cell's size."]}, {"hop": "Cl moves to another place", "its_move_Å": 2.71, "its_metals": {"kept": "In", "lost": "In3", "gained": "In3"}, "saddles_on_the_way": 3, "film's_change": {"furthest_move": "Cl by 2.71 Å", "move_over_0.5_Å": "1 Cl, 3 In, 9 O and 1 Ga", "bonds_broken": "10 In–O and 1 Ga–O", "bonds_made": "6 In–O and 4 Ga–O"}, "saddle": {"its_unstable_mode_moves_most": "Cl", "its_anions": [{"atom": "Cl", "its_metals_(and_how_many_O_each_has)": "In at 2.49 Å (4 O), In at 2.61 Å (5 O), In at 2.63 Å (4 O), In at 2.73 Å (6 O), In at 2.82 Å (6 O)", "Bader_charge_e": -0.66}], "atoms_within_3.5_Å_of_the_moving_Cl_xyz": "Cl 0.00 0.00 0.00; In -0.15 -0.98 2.28; O 0.74 -1.01 -2.29; In -1.36 2.09 0.75; O -2.49 0.72 -0.38; In 1.05 -2.32 -0.65; O 1.80 -1.62 1.22; In -1.59 0.09 -2.22; O 1.66 2.22 -0.08; In 1.68 1.07 -2.00; O -0.77 1.02 2.59; O -0.23 1.78 -2.67; In 3.37 -0.04 0.83; O -1.64 -2.37 1.95", "imaginary_wavenumber_cm⁻¹": 50}, "end": {"it_is": "a chloride ion", "its_anions": [{"atom": "Cl", "its_metals_(and_how_many_O_each_has)": "In at 2.55 Å (5 O), In at 2.64 Å (5 O), In at 2.78 Å (4 O), In at 2.99 Å (4 O)", "Bader_charge_e": -0.67}]}, "end_over_the_start_eV": {"r²SCAN": 1.48, "HSE06": 1.44, "DD-PBE0": 1.45, "HISS": 1.49, "HSE06, relaxed": 1.45}, "barrier_eV": {"r²SCAN": 1.88, "HSE06": 1.83, "DD-PBE0": 1.83, "HISS": 1.85, "HSE06, relaxed": 1.8}, "barrier's_range_across_methods": {"eV": 0.08, "percent_of_their_mean": 4}, "zero-point_change_eV": 0.05, "rates": {"100 °C": {"prefactor_THz": 0.41, "log10_of_the_rate_per_second": {"r²SCAN": -13.7, "HSE06": -13.0, "DD-PBE0": -13.1, "HISS": -13.3, "HSE06, relaxed": -12.7}, "range_in_decades": 1.1}, "250 °C": {"prefactor_THz": 0.51, "log10_of_the_rate_per_second": {"r²SCAN": -6.4, "HSE06": -5.9, "DD-PBE0": -5.9, "HISS": -6.1, "HSE06, relaxed": -5.6}, "range_in_decades": 0.8}, "400 °C": {"prefactor_THz": 0.55, "log10_of_the_rate_per_second": {"r²SCAN": -2.3, "HSE06": -1.9, "DD-PBE0": -2.0, "HISS": -2.1, "HSE06, relaxed": -1.7}, "range_in_decades": 0.6}}, "notes": ["Much of the cell rearranges on the way, so its barrier and prefactor may depend strongly on the cell's size."]}], "barriers_of_the_other_hops_that_were_found,_in_r²SCAN_at_the_lower_cutoff_eV": [2.69, 3.27], "notes": ["While its hops were searched, it settled 0.27 eV under the first search's lowest form, in r²SCAN, and they start from there."]}], "note_on_the_runs": "A run of rough relaxations has up to four, with the time of all and the steps of the longest.", "run_times": ["rough r²SCAN relaxations of a search, in our DFT code, 18 runs (181 atoms): 388 to 1,826 s each on 4 vCPUs (AMD EPYC, Intel Xeon).", "rough r²SCAN bands, with their saddles and descents, in our DFT code, 40 runs (181 atoms): 364 to 11,631 s each on 4 vCPUs (AMD EPYC, Intel Xeon).", "r²SCAN saddle search and single point, in our DFT code, 2 runs (181 atoms): 333 to 347 s each on 8 vCPUs (Intel Xeon).", "single points in HSE06, DD-PBE0, HISS, with the search for lower states, in our DFT code, 4 runs (181 atoms): 45 to 61 s each on one H100.", "HSE06 saddle search and single point, in our DFT code, 2 runs (181 atoms): 34 to 56 s each on one H100.", "r²SCAN relaxation and single point, in our DFT code, 2 runs (181 atoms): 240 to 287 s each on 8 vCPUs (AMD EPYC, Intel Xeon).", "HSE06 relaxation and single point, in our DFT code, 2 runs (181 atoms): 28 to 32 s each on one H100.", "the whole cell's rough r²SCAN force constants, by finite differences, in our DFT code, 3 runs (181 atoms): 217 to 226 s each on one H100."]}